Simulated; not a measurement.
{"material": "Pnma TiSi(210) on P-62m SrP(10-10)", "family": "metals on semiconductors and insulators", "design": {"substrate": "SrP", "film": "TiSi", "fit": 1}, "method": "One abrupt interface between two stoichiometric slabs in vacuum, at 0 K, with the film strained to the substrate. Indices are on the axes of each space group's standard setting. Each crystal was relaxed beforehand in r²SCAN+rVV10 in VASP. The learned potential PET-MAD ranked its faces and endings, and with D3 chose the arrangement, and but for magnetic metals and some other magnets set the film's thinning and inner displacements and each slab's far face, which DFT holds as they are. r²SCAN+rVV10 in our DFT code (PAW, 480 eV, dipole correction) relaxed up to 6 Å on each side of the interface, and the same atoms of each slab alone, for up to three pairs of endings. The values are those of the pair with the highest work of separation less the cost of its two cuts, which is the potential's less what the bare slabs gain in DFT. Band edges are those of the unstrained bulk crystals in HSE06, plus any spin–orbit shift from r²SCAN in VASP, lined up by the atoms' potentials in each slab's middle, and followed to the interface along any field there.", "check_against_measurements": {"summary": "The barriers were compared with published measurements on 249 pairs, whatever face was measured and with a pair's two barriers related by its measured gap, and were 0.45 eV off for electrons and 0.53 for holes (root mean square), with the largest misses on wide gaps. Their differences between two substrates under one metal beat predicting none, though for electrons only narrowly without the gaps of over 5 eV, but those between two metals on one substrate didn't: they were 0.44 eV off against 0.38, though 70% of those measured at 0.2 eV or more had the right sign. The works were compared with those of 62 pairs, mostly from liquid drops on ceramics or glass and then raised by 28% (the median by which the solid metals' calculated surface energies exceed their liquids' measured surface tensions), and were 0.76 J/m² too high on average, most of all on nitrides, SiC and diamond, and their differences were worse than predicting none (1.04 against 0.54 J/m²). The dipole is unchecked. Where two metals' barriers were calculated to differ by 0.65 eV or more, the measured difference was typically a third of that, so a ranking of metals is the calculation's, and may not hold in real contacts. The 25 electron barriers that were calculated at 0.6 eV or less, with 1.5 eV or more for holes, were 0.5 eV too low on average. About a fifth of the library was added after this comparison: most of its magnets, ordered alloys and semimetals, every crystal of over 24 atoms, and those with Pr, Nd or a noble gas. Eleven electron barriers with those metals, seven of them Cr's, were then 0.77 eV off, or 0.43 without Cr on BN, which was 2.2 eV too low. Three more were stopped unfinished.", "properties": {"electron barrier": {"bar": "missed, with an error in a change of substrate of 0.63 eV, against a bar of 0.40 and 1.31 for predicting no change", "least_change_taken_as_resolved": "0.65 eV"}, "hole barrier": {"bar": "missed, with an error in a change of substrate of 0.80 eV, against a bar of 0.40 and 1.71 for predicting no change", "least_change_taken_as_resolved": "0.8 eV"}}, "failed": {"a barrier's change between two metals on one substrate": "an error of 0.44 eV, against a bar of 0.40 and 0.38 for predicting no change", "work of separation": "an error in a change of 1.04 J/m², against a bar of 0.45 and 0.54 for predicting no change"}}, "known_limit": "Against measurements of liquid metals on crystals with a gap, this method's works of separation did worse than predicting no change. They are those of ideal, clean faces, and can be many times the measured ones, above all on diamond, SiC and nitrides.", "warnings": ["Nothing tests how far the two crystals would react in time, or whether this interface could be grown. Other faces, endings or oxygen contents can give very different values."], "caution": "Some of these results are doubtful; see the notes after them.", "substrate": {"formula": "SrP", "space_group": "P-62m", "lattice_lengths_A": [8.055, 8.055, 6.027], "face": "(10-10)", "cells_in_the_ending": 1, "outer_planes_before_relaxing": "SrP₂, Sr at 0.4 Å, Sr₂P₂ at 2.5 Å", "on_the_relaxed_bare_face": "each element's outermost atom lies at a depth of 0.0 Å for Sr and 0.2 Å for P", "hse06_gap_eV": 1.14, "r2scan_rvv10_gap_without_spin_orbit_coupling_eV": 0.73, "spin_orbit_coupling_included": true, "bare_ionisation_energy_eV": 3.23, "bare_electron_affinity_eV": 2.09}, "film": {"formula": "TiSi", "space_group": "Pnma", "lattice_lengths_A": [6.5, 3.627, 4.988], "face": "(210)", "cells_in_the_ending": 1, "outer_planes_before_relaxing": "Ti₂Si₂, Ti₂Si₂ at 0.7 Å, Ti₂Si₂ at 2.5 Å", "on_the_relaxed_bare_face": "each element's outermost atom lies at a depth of 0.0 Å for Si and 0.4 Å for Ti", "note": "The lattice lengths are the unstrained crystal's, and the bare levels the strained film's.", "bare_work_function_eV": 4.43}, "fit": "3 cells of TiSi(210) on 3 of SrP(10-10), with [1-20] along [1-213], in 145.6 Å² and 264 atoms; the film is strained by +4.2% and −4.1% in the plane and +0.5% along its normal", "values": {"electron_barrier_eV": 0.21, "hole_barrier_eV": 0.92, "work_of_separation_J_per_m2": 1.58, "shortest_distance_across_A": 2.28, "interface_dipole_eV": 2.12}, "standard_errors": {}, "definitions": {"electron_barrier_eV": "The substrate's conduction edge less the Fermi level.", "hole_barrier_eV": "The Fermi level less the substrate's valence edge.", "work_of_separation_J_per_m2": "The energy to part the interface into two relaxed slabs, with the film still strained.", "shortest_distance_across_A": "The shortest distance between an atom of the substrate and one of the film.", "interface_dipole_eV": "How far joining raises the film's levels against the substrate's, from where a common vacuum level puts them."}, "search": ["the learned potential PET-MAD, with D3's dispersion, relaxed 32 placings, and has a work of separation of 1.76 J/m² for this one", "SrP ends, before relaxing and in one cell of its face, in SrP₂, Sr at 0.4 Å, Sr₂P₂ at 2.5 Å", "TiSi ends, before relaxing and in one cell of its face, in Ti₂Si₂, Ti₂Si₂ at 0.7 Å, Ti₂Si₂ at 2.5 Å"], "other_endings": [], "bonding": "shortest distance across 2.28 Å (Si–P, the film's atom first); contacts within 1.17 times their covalent radii and 0.7 Å of both atoms' shortest: Si–P 3.4 per nm² at 2.28–2.48 Å, Ti–P 5.5 per nm² at 2.44–2.71 Å, Si–Sr 5.5 per nm² at 3.04–3.39 Å, Ti–Sr 4.8 per nm² at 3.09–3.68 Å", "structure": {"cell_A": [[6.027, 8.055, 0.0], [-12.054, 8.055, 0.0], [0.0, 0.0, 51.84]], "symbols": "Sr P P Sr Sr Sr P P Sr P P Sr Sr P P Sr Sr Sr P P Sr P P Sr Sr P P Sr Sr Sr P P Sr P P Sr Sr P P Sr Sr Sr P P Sr P P Sr Sr P P Sr Sr Sr P P Sr P P Sr Sr P P Sr Sr Sr P P Sr P P Sr Sr P P Sr Sr Sr P P Sr P P Sr Sr P P Sr Sr Sr P P Sr P P Sr Sr P P Sr Sr Sr P P Sr P P Sr Sr P P Sr Sr Sr P P Sr P P Sr Sr P P Sr Sr Sr P P Sr P P Sr Sr P P Sr Sr Sr P P Sr P P Sr Si Si Ti Ti Ti Ti Si Si Si Si Ti Ti Ti Ti Si Si Si Si Ti Ti Ti Ti Si Si Si Si Ti Ti Ti Ti Si Si Si Si Ti Ti Ti Ti Si Si Si Si Ti Ti Ti Ti Si Si Si Si Ti Ti Ti Ti Si Si Si Si Ti Ti Ti Ti Si Si Si Si Ti Ti Ti Ti Si Si Si Si Ti Ti Ti Ti Si Si Si Si Ti Ti Ti Ti Si Si Si Si Ti Ti Ti Ti Si Si Si Si Ti Ti Ti Ti Si Si Si Si Ti Ti Ti Ti Si Si Si Si Ti Ti Ti Ti Si Si", "substrate_atoms": 144, "positions_from_the_learned_potential_A": [[-3.01, 13.89, 6.72], [-7.15, 8.03, 6.91], [-10.94, 8.03, 6.91], [-6.03, 10.7, 7.0], [-6.03, 14.52, 9.19], [-3.01, 9.17, 9.11], [-1.88, 12.08, 9.03], [-4.15, 12.08, 9.03], [-6.03, 10.86, 11.25], [-1.15, 8.05, 11.45], [-4.87, 8.05, 11.45], [-3.01, 13.53, 11.64], [-3.01, 9.51, 13.59], [-1.15, 12.08, 13.78], [-4.87, 12.08, 13.78], [-6.03, 14.88, 13.98], [-6.03, 10.51, 16.1], [-3.01, 13.21, 16.1], [-7.92, 8.05, 16.1], [-10.16, 8.05, 16.1], [-6.03, 14.88, 18.23], [-1.15, 12.08, 18.43], [-4.87, 12.08, 18.43], [-3.01, 9.51, 18.62], [-3.01, 13.53, 20.56], [-7.18, 8.05, 20.75], [-10.9, 8.05, 20.75], [-6.03, 10.86, 20.95], [-6.03, 14.54, 23.08], [-3.01, 9.18, 23.08], [-1.89, 12.08, 23.08], [-4.14, 12.08, 23.08], [-6.03, 10.86, 25.2], [-1.15, 8.05, 25.4], [-4.87, 8.05, 25.4], [-3.01, 13.53, 25.59], [-3.01, 9.51, 27.54], [-1.15, 12.08, 27.73], [-4.87, 12.08, 27.73], [-6.02, 14.84, 27.87], [-5.95, 10.72, 30.29], [-2.89, 13.3, 30.03], [-1.83, 7.98, 29.95], [-4.12, 8.11, 30.0], [-6.11, 14.86, 32.17], [-1.14, 12.28, 32.48], [-4.31, 12.4, 32.51], [-2.76, 9.6, 32.29], [3.01, 5.83, 6.72], [4.91, 8.03, 6.91], [1.12, 8.03, 6.91], [0.0, 2.64, 7.0], [-0.0, 6.46, 9.19], [-9.04, 9.17, 9.11], [-7.91, 12.08, 9.03], [1.88, 4.03, 9.03], [-0.0, 2.8, 11.25], [-7.18, 8.05, 11.45], [-10.9, 8.05, 11.45], [3.01, 5.48, 11.64], [-9.04, 9.51, 13.59], [-7.18, 12.08, 13.78], [1.15, 4.03, 13.78], [0.0, 6.83, 13.98], [0.0, 2.45, 16.1], [3.01, 5.15, 16.1], [4.14, 8.05, 16.1], [1.89, 8.05, 16.1], [0.0, 6.83, 18.23], [-7.18, 12.08, 18.43], [1.15, 4.03, 18.43], [-9.04, 9.51, 18.62], [3.01, 5.48, 20.56], [4.87, 8.05, 20.75], [1.15, 8.05, 20.75], [0.0, 2.8, 20.95], [-0.0, 6.48, 23.08], [-9.04, 9.18, 23.08], [-7.92, 12.08, 23.08], [1.89, 4.03, 23.08], [-0.0, 2.8, 25.2], [-7.18, 8.05, 25.4], [-10.9, 8.05, 25.4], [3.01, 5.48, 25.59], [-9.04, 9.51, 27.54], [-7.18, 12.08, 27.73], [1.15, 4.03, 27.73], [-0.0, 6.8, 27.85], [-0.02, 2.27, 29.84], [2.98, 5.14, 29.99], [-7.86, 8.13, 29.96], [-10.14, 7.99, 29.92], [0.11, 6.44, 32.06], [-8.01, 12.38, 32.8], [0.63, 3.47, 32.39], [-9.14, 9.6, 32.22], [-3.01, 5.83, 6.72], [-1.12, 8.03, 6.91], [-4.91, 8.03, 6.91], [0.0, 10.7, 7.0], [-6.03, 6.46, 9.19], [3.01, 9.17, 9.11], [-1.88, 4.02, 9.03], [-4.15, 4.03, 9.03], [-0.0, 10.86, 11.25], [4.87, 8.05, 11.45], [1.15, 8.05, 11.45], [-3.01, 5.48, 11.64], [3.01, 9.51, 13.59], [-1.15, 4.03, 13.78], [-4.87, 4.03, 13.78], [-6.03, 6.83, 13.98], [0.0, 10.51, 16.1], [-3.01, 5.15, 16.1], [-1.89, 8.05, 16.1], [-4.14, 8.05, 16.1], [-6.03, 6.83, 18.23], [-1.15, 4.03, 18.43], [-4.87, 4.03, 18.43], [3.01, 9.51, 18.62], [-3.01, 5.48, 20.56], [-1.15, 8.05, 20.75], [-4.87, 8.05, 20.75], [-0.0, 10.86, 20.95], [-6.03, 6.48, 23.08], [3.01, 9.18, 23.08], [-1.89, 4.03, 23.08], [-4.14, 4.03, 23.08], [-0.0, 10.86, 25.2], [4.87, 8.05, 25.4], [1.15, 8.05, 25.4], [-3.01, 5.48, 25.59], [3.01, 9.51, 27.54], [-1.15, 4.03, 27.73], [-4.87, 4.03, 27.73], [-6.01, 6.85, 27.88], [-0.02, 10.46, 29.99], [-3.07, 5.22, 30.03], [4.11, 7.99, 29.96], [1.84, 7.98, 29.98], [-5.97, 6.95, 32.11], [-2.16, 4.57, 33.11], [-4.95, 4.04, 32.23], [2.92, 9.68, 32.26], [-7.91, 10.62, 45.12], [-5.72, 15.19, 45.11], [-10.27, 9.23, 44.73], [-6.28, 12.58, 44.7], [-5.5, 9.71, 44.23], [-3.43, 14.37, 44.24], [-7.84, 8.41, 44.33], [-3.91, 11.84, 44.36], [-9.53, 8.39, 42.53], [-7.43, 13.01, 42.53], [-5.85, 15.12, 42.46], [-7.93, 10.46, 42.44], [-7.11, 7.54, 41.88], [-5.09, 12.23, 41.91], [-3.4, 14.24, 41.73], [-5.61, 9.7, 41.73], [-5.17, 14.28, 40.13], [-9.04, 10.8, 40.12], [-7.5, 12.95, 40.0], [-9.56, 8.28, 39.98], [-2.75, 13.4, 39.45], [-6.72, 10.02, 39.46], [-5.08, 12.07, 39.32], [-7.24, 7.49, 39.33], [-6.85, 12.13, 37.67], [-10.66, 8.61, 37.73], [-9.17, 10.77, 37.59], [-5.15, 14.13, 37.57], [-4.41, 11.23, 36.98], [-8.35, 7.83, 37.03], [-6.76, 9.92, 36.93], [-2.84, 13.34, 36.9], [-8.53, 9.88, 35.24], [-6.31, 14.47, 35.23], [-10.8, 8.52, 35.27], [-6.9, 11.94, 35.07], [-6.09, 9.01, 34.77], [-3.97, 13.69, 34.65], [-8.37, 7.64, 34.4], [-4.61, 11.03, 34.31], [-3.9, 7.93, 45.12], [-1.71, 12.5, 45.11], [-6.25, 6.54, 44.73], [-2.26, 9.9, 44.7], [-1.49, 7.03, 44.23], [0.59, 11.69, 44.24], [-3.82, 5.73, 44.33], [0.11, 9.15, 44.36], [-5.51, 5.71, 42.53], [-3.42, 10.33, 42.53], [-1.83, 12.44, 42.46], [-3.91, 7.78, 42.44], [-3.09, 4.86, 41.88], [-1.07, 9.55, 41.91], [0.62, 11.56, 41.73], [-1.59, 7.02, 41.73], [-1.15, 11.6, 40.13], [-5.03, 8.12, 40.12], [-3.48, 10.27, 40.0], [-5.54, 5.6, 39.98], [1.27, 10.71, 39.45], [-2.71, 7.33, 39.46], [-1.04, 9.39, 39.33], [-3.23, 4.82, 39.32], [-2.84, 9.41, 37.76], [-6.65, 5.9, 37.69], [-5.16, 8.06, 37.55], [-1.17, 11.43, 37.55], [-0.38, 8.56, 36.99], [-4.33, 5.14, 36.95], [-2.74, 7.21, 36.95], [1.16, 10.7, 36.85], [-4.47, 7.19, 35.09], [-2.36, 11.73, 35.2], [-6.82, 5.77, 35.17], [-2.87, 9.24, 35.33], [-1.99, 6.4, 34.75], [0.01, 11.12, 34.48], [-4.26, 5.0, 34.25], [-0.54, 8.52, 34.32], [0.12, 5.25, 45.12], [2.31, 9.82, 45.11], [-2.24, 3.86, 44.73], [1.76, 7.21, 44.7], [2.53, 4.34, 44.23], [4.61, 9.0, 44.24], [0.2, 3.04, 44.33], [4.13, 6.47, 44.36], [-1.49, 3.02, 42.53], [0.6, 7.64, 42.53], [2.19, 9.75, 42.46], [0.11, 5.09, 42.44], [0.93, 2.17, 41.88], [2.95, 6.86, 41.91], [4.63, 8.87, 41.73], [2.42, 4.33, 41.73], [2.86, 8.91, 40.13], [-1.01, 5.43, 40.12], [0.54, 7.58, 40.0], [-1.52, 2.91, 39.98], [5.28, 8.03, 39.45], [1.31, 4.65, 39.46], [2.98, 6.7, 39.3], [0.78, 2.14, 39.32], [1.18, 6.74, 37.74], [-2.64, 3.23, 37.71], [-1.12, 5.37, 37.55], [2.85, 8.77, 37.54], [3.62, 5.87, 36.91], [-0.3, 2.48, 36.91], [1.32, 4.54, 36.88], [5.23, 7.97, 36.97], [-0.35, 4.57, 35.17], [1.7, 9.18, 35.12], [-2.67, 3.2, 35.23], [1.19, 6.65, 35.27], [2.02, 3.81, 34.5], [4.09, 8.42, 34.89], [-0.3, 2.19, 34.13], [3.4, 6.06, 34.13]], "relaxed_positions_A": [[-3.01, 13.89, 6.72], [-7.15, 8.03, 6.91], [-10.94, 8.03, 6.91], [-6.03, 10.7, 7.0], [-6.03, 14.52, 9.19], [-3.01, 9.17, 9.11], [-1.88, 12.08, 9.03], [-4.15, 12.08, 9.03], [-6.03, 10.86, 11.25], [-1.15, 8.05, 11.45], [-4.87, 8.05, 11.45], [-3.01, 13.53, 11.64], [-3.01, 9.51, 13.59], [-1.15, 12.08, 13.78], [-4.87, 12.08, 13.78], [-6.03, 14.88, 13.98], [-6.03, 10.51, 16.1], [-3.01, 13.21, 16.1], [-7.92, 8.05, 16.1], [-10.16, 8.05, 16.1], [-6.03, 14.88, 18.23], [-1.15, 12.08, 18.43], [-4.87, 12.08, 18.43], [-3.01, 9.51, 18.62], [-3.01, 13.53, 20.56], [-7.18, 8.05, 20.75], [-10.9, 8.05, 20.75], [-6.03, 10.86, 20.95], [-6.03, 14.54, 23.08], [-3.01, 9.18, 23.08], [-1.89, 12.08, 23.08], [-4.14, 12.08, 23.08], [-6.03, 10.86, 25.2], [-1.15, 8.05, 25.4], [-4.87, 8.05, 25.4], [-3.01, 13.53, 25.59], [-3.01, 9.51, 27.54], [-1.15, 12.08, 27.73], [-4.87, 12.08, 27.73], [-6.02, 14.85, 27.89], [-5.96, 10.71, 30.29], [-2.9, 13.28, 30.06], [-1.87, 7.96, 29.94], [-4.13, 8.11, 30.02], [-6.12, 14.88, 32.2], [-1.11, 12.17, 32.3], [-4.35, 12.4, 32.51], [-2.76, 9.6, 32.29], [3.01, 5.83, 6.72], [4.91, 8.03, 6.91], [1.12, 8.03, 6.91], [0.0, 2.64, 7.0], [-0.0, 6.46, 9.19], [-9.04, 9.17, 9.11], [-7.91, 12.08, 9.03], [1.88, 4.03, 9.03], [0.0, 2.8, 11.25], [-7.18, 8.05, 11.45], [-10.9, 8.05, 11.45], [3.01, 5.48, 11.64], [-9.04, 9.51, 13.59], [-7.18, 12.08, 13.78], [1.15, 4.03, 13.78], [0.0, 6.83, 13.98], [0.0, 2.45, 16.1], [3.01, 5.15, 16.1], [4.14, 8.05, 16.1], [1.89, 8.05, 16.1], [0.0, 6.83, 18.23], [-7.18, 12.08, 18.43], [1.15, 4.03, 18.43], [-9.04, 9.51, 18.62], [3.01, 5.48, 20.56], [4.87, 8.05, 20.75], [1.15, 8.05, 20.75], [0.0, 2.8, 20.95], [0.0, 6.48, 23.08], [-9.04, 9.18, 23.08], [-7.92, 12.08, 23.08], [1.89, 4.03, 23.08], [0.0, 2.8, 25.2], [-7.18, 8.05, 25.4], [-10.9, 8.05, 25.4], [3.01, 5.48, 25.59], [-9.04, 9.51, 27.54], [-7.18, 12.08, 27.73], [1.15, 4.03, 27.73], [-0.01, 6.8, 27.87], [-0.01, 2.25, 29.84], [2.96, 5.11, 30.03], [-7.85, 8.13, 29.98], [-10.12, 8.0, 29.93], [0.12, 6.45, 32.12], [-7.99, 12.41, 32.85], [0.67, 3.48, 32.36], [-9.11, 9.62, 32.25], [-3.01, 5.83, 6.72], [-1.12, 8.03, 6.91], [-4.91, 8.03, 6.91], [0.0, 10.7, 7.0], [-6.03, 6.46, 9.19], [3.01, 9.17, 9.11], [-1.88, 4.02, 9.03], [-4.15, 4.03, 9.03], [0.0, 10.86, 11.25], [4.87, 8.05, 11.45], [1.15, 8.05, 11.45], [-3.01, 5.48, 11.64], [3.01, 9.51, 13.59], [-1.15, 4.03, 13.78], [-4.87, 4.03, 13.78], [-6.03, 6.83, 13.98], [0.0, 10.51, 16.1], [-3.01, 5.15, 16.1], [-1.89, 8.05, 16.1], [-4.14, 8.05, 16.1], [-6.03, 6.83, 18.23], [-1.15, 4.03, 18.43], [-4.87, 4.03, 18.43], [3.01, 9.51, 18.62], [-3.01, 5.48, 20.56], [-1.15, 8.05, 20.75], [-4.87, 8.05, 20.75], [0.0, 10.86, 20.95], [-6.03, 6.48, 23.08], [3.01, 9.18, 23.08], [-1.89, 4.03, 23.08], [-4.14, 4.03, 23.08], [0.0, 10.86, 25.2], [4.87, 8.05, 25.4], [1.15, 8.05, 25.4], [-3.01, 5.48, 25.59], [3.01, 9.51, 27.54], [-1.15, 4.03, 27.73], [-4.87, 4.03, 27.73], [-6.01, 6.85, 27.91], [-0.01, 10.4, 29.95], [-3.07, 5.19, 30.04], [4.1, 7.98, 29.96], [1.86, 7.96, 29.99], [-5.97, 6.86, 32.17], [-2.22, 4.61, 33.14], [-4.93, 3.98, 32.17], [2.96, 9.68, 32.26], [-7.9, 10.67, 45.18], [-5.71, 15.23, 45.17], [-10.26, 9.28, 44.79], [-6.27, 12.63, 44.76], [-5.49, 9.76, 44.28], [-3.42, 14.42, 44.29], [-7.83, 8.46, 44.39], [-3.9, 11.89, 44.42], [-9.52, 8.44, 42.59], [-7.42, 13.06, 42.59], [-5.84, 15.17, 42.52], [-7.92, 10.51, 42.49], [-7.1, 7.59, 41.94], [-5.08, 12.28, 41.96], [-3.39, 14.29, 41.79], [-5.6, 9.75, 41.79], [-5.16, 14.33, 40.18], [-9.03, 10.85, 40.18], [-7.49, 13.0, 40.06], [-9.55, 8.33, 40.04], [-2.74, 13.45, 39.5], [-6.71, 10.06, 39.52], [-5.06, 12.11, 39.36], [-7.23, 7.54, 39.38], [-6.86, 12.15, 37.73], [-10.67, 8.62, 37.79], [-9.18, 10.78, 37.64], [-5.16, 14.15, 37.61], [-4.42, 11.25, 37.01], [-8.37, 7.84, 37.08], [-6.76, 9.93, 36.98], [-2.84, 13.36, 36.94], [-8.55, 9.88, 35.27], [-6.33, 14.49, 35.26], [-10.82, 8.55, 35.33], [-6.95, 11.95, 35.11], [-6.11, 9.02, 34.82], [-3.98, 13.7, 34.67], [-8.36, 7.65, 34.43], [-4.62, 11.05, 34.33], [-3.89, 7.98, 45.18], [-1.7, 12.55, 45.17], [-6.24, 6.59, 44.79], [-2.25, 9.94, 44.76], [-1.48, 7.08, 44.28], [0.6, 11.74, 44.29], [-3.81, 5.78, 44.39], [0.12, 9.2, 44.42], [-5.5, 5.75, 42.59], [-3.41, 10.38, 42.59], [-1.82, 12.48, 42.52], [-3.9, 7.83, 42.49], [-3.08, 4.91, 41.94], [-1.06, 9.59, 41.96], [0.63, 11.6, 41.79], [-1.58, 7.06, 41.79], [-1.14, 11.65, 40.18], [-5.02, 8.17, 40.18], [-3.47, 10.32, 40.06], [-5.53, 5.64, 40.04], [1.28, 10.76, 39.5], [-2.7, 7.38, 39.52], [-1.03, 9.43, 39.38], [-3.22, 4.86, 39.35], [-2.84, 9.44, 37.81], [-6.67, 5.92, 37.78], [-5.17, 8.07, 37.6], [-1.17, 11.46, 37.59], [-0.39, 8.6, 37.03], [-4.35, 5.17, 37.02], [-2.73, 7.23, 37.0], [1.15, 10.73, 36.87], [-4.47, 7.21, 35.15], [-2.35, 11.76, 35.21], [-6.79, 5.82, 35.29], [-2.9, 9.26, 35.36], [-2.04, 6.41, 34.78], [-0.0, 11.18, 34.42], [-4.27, 5.0, 34.33], [-0.56, 8.55, 34.36], [0.13, 5.3, 45.18], [2.32, 9.86, 45.17], [-2.23, 3.91, 44.79], [1.77, 7.26, 44.76], [2.54, 4.39, 44.28], [4.62, 9.05, 44.29], [0.21, 3.09, 44.39], [4.14, 6.52, 44.42], [-1.48, 3.07, 42.59], [0.61, 7.69, 42.59], [2.2, 9.8, 42.52], [0.12, 5.14, 42.49], [0.94, 2.22, 41.94], [2.96, 6.91, 41.96], [4.64, 8.92, 41.79], [2.44, 4.38, 41.79], [2.87, 8.96, 40.18], [-1.0, 5.48, 40.18], [0.55, 7.63, 40.06], [-1.51, 2.96, 40.04], [5.29, 8.08, 39.5], [1.32, 4.69, 39.52], [2.99, 6.74, 39.34], [0.79, 2.19, 39.36], [1.17, 6.76, 37.79], [-2.64, 3.24, 37.75], [-1.12, 5.39, 37.6], [2.84, 8.78, 37.56], [3.61, 5.88, 36.94], [-0.31, 2.49, 36.94], [1.32, 4.56, 36.91], [5.22, 7.99, 37.0], [-0.39, 4.58, 35.2], [1.69, 9.2, 35.13], [-2.67, 3.22, 35.25], [1.16, 6.67, 35.31], [2.0, 3.83, 34.53], [4.1, 8.44, 34.9], [-0.27, 2.23, 34.13], [3.39, 6.07, 34.19]], "largest_force_eV_per_A": 0.042}, "notes_on_the_results": {"warnings": ["Alone, the slab of SrP has states deep in its gap, as a face that isn't fully reconstructed does. Its bare levels, the dipole and the work may therefore be far from a real surface's, and so may the line-up where the crystals hardly bond.", "The joined cell has rearranged, moving an atom of P in SrP by 1.4 Å, and another search could end elsewhere.", "The crystals have begun to react or mix, and the values include that. These atoms have lost at least half of their shortest bonds to their own crystal, and are bonded to the other: 3 P of SrP (from P to Si)."]}, "run_times": ["structure search with the learned potential PET-MAD and D3 (264 atoms): 461 s on 16 vCPUs (Intel Xeon).", "r²SCAN+rVV10 potentials and edges of a bulk crystal in our DFT code (12 atoms): 7 s on 16 vCPUs (AMD EPYC).", "HSE06 band edges of a bulk crystal in our DFT code (12 atoms): 15 s on 16 vCPUs (AMD EPYC).", "r²SCAN+rVV10 relaxation of a slab in our DFT code, 3 runs (120 to 264 atoms): 83 to 1,173 s each on 16 vCPUs (Intel Xeon).", "r²SCAN+rVV10 single point of a slab in our DFT code (264 atoms): 395 s on 60 vCPUs (AMD EPYC).", "r²SCAN+rVV10 single point of a slab in our DFT code, 2 runs (120 to 144 atoms): 100 to 365 s each on 16 vCPUs (Intel Xeon)."]}